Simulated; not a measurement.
{"series": "Adsorption of Ru(C6H6)(chd) on Si(100)", "what_changes": "how the surface is ended", "about": "These values are gathered from the members' own records, and the series may have further members that aren't given here. A pair of members is compared in the methods that have both. The methods disagree on it if two put it in opposite orders, each by more than any stated margin, and it's otherwise too close to tell if one is within that margin. Signs are counted likewise. A percentage is null where the mean size is within the margin. Agreement between methods doesn't show that they're right.", "quantities": [{"quantity": "adsorption energy, in eV", "methods_and_checks": ["Plane-wave PAW DFT, with one adsorbate in a periodic slab's cell. A learned potential proposed the poses, r²SCAN+rVV10 relaxed the best, and the other functionals took its lowest structure, which they relaxed again on metals and left as it was elsewhere, so another form may be lower in them. Each value is for the lowest structure found in which the adsorbate stays whole, counted from the clean slab and the free adsorbate, and is negative for binding. A member that reacted in every start, or in effect in its lowest structure, is missing. Reactions weren't searched for and no barrier was calculated, so a member with no remark on a lower product may be only metastable too. Members can also differ in their cell, as each one's coverage shows, and unlike surfaces in their slab's thickness and in how fully they're ended."], "members": [{"member": "Si(100)-(2×1), with one Cl on each dimer atom", "note": "0.8 per nm²; no bond to the surface; its class is unchecked against measurements; its own record has a doubt", "r²SCAN+rVV10": -0.6, "rev-vdW-DF2": -0.52, "RPBE-D3": -0.53, "HSE06-D3": -0.61}, {"member": "Si(100)-(2×1), with one H on each dimer atom", "note": "0.8 per nm²; no bond to the surface; its class is unchecked against measurements", "r²SCAN+rVV10": -0.58, "rev-vdW-DF2": -0.55, "RPBE-D3": -0.55, "HSE06-D3": -0.71, "ωB97M-V": -0.71}, {"member": "Si(100)-(2×1), with one OH and one H on each dimer, and every OH on the same side of the row", "note": "0.8 per nm²; no bond to the surface; counted from a metastable form of the clean slab; its class is unchecked against measurements", "r²SCAN+rVV10": -0.82, "rev-vdW-DF2": -0.7, "RPBE-D3": -0.73, "HSE06-D3": -0.85, "ωB97M-V": -0.93}], "agreement": {"margin": 0.05, "all methods": {"on_each_member's_sign": {"agree": 3, "disagree": 0}, "on_each_pair's_order": {"agree": 2, "disagree": 0, "too_close_to_tell": 1}}, "rev-vdW-DF2 against r²SCAN+rVV10": {"on_each_member's_sign": {"agree": 3, "disagree": 0}, "on_each_pair's_order": {"agree": 2, "disagree": 0, "too_close_to_tell": 1}, "mean_difference": 0.0767, "mean_absolute_difference_as_percent_of_the_mean_size": 11.5, "mean_absolute_difference_in_changes_between_members_as_percent_of_their_mean_size": 37.5}, "RPBE-D3 against r²SCAN+rVV10": {"on_each_member's_sign": {"agree": 3, "disagree": 0}, "on_each_pair's_order": {"agree": 2, "disagree": 0, "too_close_to_tell": 1}, "mean_difference": 0.0633, "mean_absolute_difference_as_percent_of_the_mean_size": 9.5, "mean_absolute_difference_in_changes_between_members_as_percent_of_their_mean_size": 25.0}, "HSE06-D3 against r²SCAN+rVV10": {"on_each_member's_sign": {"agree": 3, "disagree": 0}, "on_each_pair's_order": {"agree": 2, "disagree": 0, "too_close_to_tell": 1}, "mean_difference": -0.0567, "mean_absolute_difference_as_percent_of_the_mean_size": 8.5, "mean_absolute_difference_in_changes_between_members_as_percent_of_their_mean_size": 50.0}, "ωB97M-V against r²SCAN+rVV10": {"on_each_member's_sign": {"agree": 2, "disagree": 0}, "on_each_pair's_order": {"agree": 1, "disagree": 0}, "mean_difference": -0.12, "mean_absolute_difference_as_percent_of_the_mean_size": 17.1, "mean_absolute_difference_in_changes_between_members_as_percent_of_their_mean_size": 8.3}}}]}